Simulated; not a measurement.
{"property": "nucleation of a metal on a surface: a small cluster, flat against heaped", "metal": "In", "atoms": 3, "substrate": "Pt(111)", "series": ["In clusters on Pt(111), by the number of atoms", "Clusters of 3 atoms on Pt(111), by the metal", "Clusters of 3 In atoms, by the substrate"], "slab": "The slab was cut from the bulk crystal, and its lowest 32 atoms are held. Its cell has 64 atoms.", "method": "Plane-wave PAW DFT, with a dipole correction, a 3×3 k-mesh and 0.15 eV of Gaussian smearing, from which the energies are extrapolated to none. r²SCAN+rVV10 (cutoff 570 eV) chose the structures. RPBE (420 eV) and PBEsol (420 eV) relaxed those again wherever they give a value, with no wider search. Each of these has its own lattice constant. In the DFT code each final energy had a search for lower electronic states with collinear spins, which doesn't try every magnetic order. There is no spin–orbit, zero-point or thermal term, and no vibrations were calculated. The free atom is in each method's lowest state, which needn't be the real atom's.", "search": "The learned potentials PET-MAD-S v1.6.0 and PET-OMat-S v1.0.0 (with D3) relaxed 200 random, grown and altered starts, and any that split or came within 4.3 Å of its periodic image was dropped. r²SCAN+rVV10 at 450 eV on a 2×2 k-mesh shifted off Γ began to relax 11 of their low structures, and went on with 7, of which 5 had the full settings. A potential also chose some of the relaxations' steps, but every structure here ends on DFT's own forces (at most 0.06 eV/Å, or 0.08 in the other relaxed methods).", "definitions": "A cluster is heaped if an atom sits on top of others, or stands over 1.2 Å above one and clearly further from the slab, so an upright one counts. Any other is called flat, and can be tilted, puckered or even three-dimensional. Either may be a saddle. One under which a bond of the slab has parted counts apart, as reacted. Reactions, alloying and defects weren't searched for. But for their difference, the energies are of the lower of flat and heaped, and a positive binding is a gain.", "known_errors": "This method missed our own marks against measurements. In r²SCAN+rVV10, dimers' binding on metals had a median error of 47% (0.09 eV; always guessing the measured median gives 34%), too strong in 6 of 14, with the right sign in 10 of 11 changes over 0.1 eV. Lone atoms' binding, nearly all on metals, had a median error of 26% (0.53 eV; always guessing the measured median gives 15%), too strong in 21 of 26, with the right sign in 48 of 62 changes over 0.1 eV. Whether the flat cluster of six is the lower gave the observed wetting in 50 of 59 pairs, and wrongly said 'wets' in 9 and 'does not wet' in 0, while guessing that metals alone are wetted gets 50. No nitride, silica or passivated face was among these. A search of twice the effort from another seed, on 25 random pairs of this sort, ended over 0.1 eV lower for 8 of 129 structures and as much higher for 1 (by at most 1.2 eV, or 11% of that one's binding against free atoms). It found 6 forms that the first hadn't, and missed 3. With a denser mesh (and a metal one layer thicker) or a wider sheet, the binding per atom of 12 clusters of four against free atoms moved by at most 0.09 eV (2%). Heaped less flat moved by at most 0.11 eV (10% of its mean size), but for one case whose new search missed the lowest heap, by 2.0 eV.", "doubts": ["Some of these results are doubtful; see the notes after them."], "energies_eV": {"heaped less flat, for the whole cluster (positive if flat is lower)": {"r²SCAN+rVV10": 1.75, "RPBE": 1.29, "PBEsol": 1.59}, "binding per atom, against lone adatoms": {"r²SCAN+rVV10": -0.07, "RPBE": -0.11, "PBEsol": -0.08}, "binding of the last atom, against a lone adatom": {"r²SCAN+rVV10": -0.12, "RPBE": -0.18, "PBEsol": -0.13}, "binding per atom, against free atoms": {"r²SCAN+rVV10": 4.1, "RPBE": 3.15, "PBEsol": 3.97}}, "agreement_on_the_sign": {"heaped less flat, for the whole cluster (positive if flat is lower)": "all 3 methods agree", "binding per atom, against lone adatoms": "all 3 methods agree"}, "structures_in_r²SCAN+rVV10": {"surface_cell_ang": [[11.1, 0.0], [5.55, 9.62]], "flat": {"shape": "planar", "raised_atoms": 0, "distances_between_neighbours_ang": [3.44, 3.45], "each_atom's_nearest_in_the_slab_ang": ["Pt 2.69, Pt 2.77, Pt 2.77", "Pt 2.70, Pt 2.71, Pt 2.80", "Pt 2.70, Pt 2.71, Pt 2.80"], "heights_over_the_clean_slab's_highest_atom_but_H_ang": [2.29, 2.26, 2.26], "largest_move_of_a_slab_atom_but_H_ang": 0.09, "bader_charge_e": 1.72, "atoms'_Hirshfeld_moments_muB": [0.0, 0.0, 0.0], "moment_of_the_cell_muB": 0.0, "work_function_eV": 4.83, "binding_within_the_cluster_lifted_off_and_frozen_eV": 2.34, "binding_of_that_frozen_cluster_to_the_slab_eV": 9.96, "distance_to_its_periodic_image_ang": 5.3, "atoms_from_its_middle_ang": ["In 0.00 1.23 0.02", "In 2.92 -0.62 -0.01", "In -2.91 -0.61 -0.01"], "nearest_slab_atoms_ang": ["Pt 0.00 2.72 -2.22", "Pt 2.77 -2.17 -2.22", "Pt -2.78 -2.17 -2.22", "Pt 4.18 0.30 -2.22", "Pt -4.19 0.30 -2.22", "Pt -1.39 0.28 -2.19", "Pt 1.39 0.28 -2.18"]}, "heaped": {"shape": "planar", "raised_atoms": 1, "distances_between_neighbours_ang": [3.02, 3.02, 3.39], "each_atom's_nearest_in_the_slab_ang": ["Pt 2.62, Pt 2.69, Pt 2.83", "Pt 2.62, Pt 2.68, Pt 2.85", "Pt 4.75"], "heights_over_the_clean_slab's_highest_atom_but_H_ang": [2.22, 2.22, 4.69], "largest_move_of_a_slab_atom_but_H_ang": 0.13, "bader_charge_e": 1.37, "atoms'_Hirshfeld_moments_muB": [0.0, 0.0, 0.0], "moment_of_the_cell_muB": 0.0, "work_function_eV": 4.33, "binding_within_the_cluster_lifted_off_and_frozen_eV": 3.12, "binding_of_that_frozen_cluster_to_the_slab_eV": 7.43, "distance_to_its_periodic_image_ang": 7.7, "atoms_from_its_middle_ang": ["In 1.69 -0.14 -0.82", "In -1.70 -0.13 -0.82", "In 0.00 0.26 1.65"], "nearest_slab_atoms_ang": ["Pt -2.81 -1.06 -3.00", "Pt 2.82 -1.06 -3.00", "Pt -1.39 1.43 -2.99", "Pt 1.41 1.43 -2.99", "Pt 0.01 -1.04 -2.92"]}}, "lone_adatom": {"binding_against_the_free_atom_eV": {"r²SCAN+rVV10": 4.17, "RPBE": 3.26, "PBEsol": 4.05}, "in_r²SCAN+rVV10": {"each_atom's_nearest_in_the_slab_ang": ["Pt 2.72, Pt 2.72, Pt 2.72"], "heights_over_the_clean_slab's_highest_atom_but_H_ang": [2.22], "largest_move_of_a_slab_atom_but_H_ang": 0.07, "bader_charge_e": 0.66, "atoms'_Hirshfeld_moments_muB": [0.0], "moment_of_the_cell_muB": 0.0, "work_function_eV": 5.28}}, "free_atom's_unpaired_electrons": {"r²SCAN+rVV10": 1.0, "RPBE": 1.0, "PBEsol": 1.0}, "clean_slab_in_r²SCAN+rVV10": {"work_function_eV": 5.83}, "other_runs": "Those of the lone adatom, the clean slab and the other references are in this pair's record of two atoms, and each smaller cluster's in its own.", "notes_on_the_results": {"doubts": ["The program questioned the state or energy of the lone adatom in r²SCAN+rVV10 (unconfirmed_nonmagnetic_state), the flat cluster of 2 in r²SCAN+rVV10 (unconfirmed_nonmagnetic_state), the flat cluster in r²SCAN+rVV10 (unconfirmed_nonmagnetic_state), the heaped cluster in r²SCAN+rVV10 (unconfirmed_nonmagnetic_state) and the clean slab in r²SCAN+rVV10 (unconfirmed_nonmagnetic_state)."]}, "run_times": ["search for a cluster's structures on the learned potential PET-MAD-S v1.6.0 (67 atoms): 339 s on 8 vCPUs (AMD EPYC).", "search for a cluster's structures on the learned potential PET-OMat-S v1.0.0 (67 atoms): 188 s on 8 vCPUs (AMD EPYC).", "r²SCAN+rVV10 points of a first look at a cluster (first steps chosen on PET-MAD-S v1.6.0, corrected to them), in the DFT code, 9 runs (67 atoms): 17 to 25 s each on one H100.", "r²SCAN+rVV10 points of a first look at a cluster (first steps chosen on PET-OMat-S v1.0.0, corrected to them), in the DFT code, 2 runs (67 atoms): 16 s each on one H100.", "r²SCAN+rVV10 points that relax a cluster, with the search for lower states (first steps chosen on PET-MAD-S v1.6.0, corrected to them), in the DFT code, 5 runs (67 atoms): 81 to 141 s each on one H100.", "RPBE points that relax a cluster, with the search for lower states (first steps chosen on PET-MAD-S v1.6.0, corrected to them), in the DFT code, 2 runs (67 atoms): 30 to 41 s each on one H100.", "PBEsol points that relax a cluster, with the search for lower states (first steps chosen on PET-MAD-S v1.6.0, corrected to them), in the DFT code, 2 runs (67 atoms): 29 s each on one H100.", "r²SCAN+rVV10 single points of a cluster lifted off its slab, with the search for lower states, in the DFT code, 2 runs (3 atoms): 13 to 21 s each on one H100."]}